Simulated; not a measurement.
{"formula": "CuPd2S4", "space_group": "Cmmm", "property": "orbital make-up of the electronic states", "method": {"name": "r²SCAN, with Löwdin's projections of the states", "program": "our DFT code", "known_error": "In our tests on 61 crystals, our DFT code and VASP agreed within 0.05 eV on a centre and 1 point on a share nine times in ten, but another choice of orbitals often changes a share by 10 to 60% of itself, and typically moves a centre by 0.1 eV, or by 0.3 for an early metal's d and 0.7 for a metal's p."}, "notes": ["Our DFT code projects the states on free atoms' orbitals, made orthogonal by Löwdin's method, and our own script averages over energy, so counts and shares are approximate.", "A shell's centre is the mean energy of the middle 80% of its filled states, over all its element's atoms, and its marks are the means around their 10% and 90% points. Its count includes its share of the bonds, so a formally empty shell has one too.", "Energies are from the Fermi level, and states are counted down to −12 eV, or −17 for S 3p. A shell may have gaps between its marks, so its centre is a mean and needn't be a level. Weight in a distant band can pull a mark far out, and the centre too.", "Densities of states are of both spins, and are converged to about 5%, except beside narrow peaks and in dips. Those at the Fermi level are averaged over about 0.1 eV, so beside a steep edge they take in its tail.", "The rest of the states lies in shells that aren't named, such as most elements' outer s, or in no orbital, as between the atoms. Most metals' empty p shells aren't projected on, so their neighbours' counts and shares take in part of that weight.", "The remaining notes are on the crystal's structure and ground state.", "r²SCAN puts Cu's and Ag's filled d levels too high, so such a compound's gap is typically 0.6 to 1.1 eV too narrow, and can close."], "structure": {"cell": {"a": 6.818, "b": 10.387, "c": 6.971}, "sites": [["Cu", "4i", 0, 0.3518, 0], ["Pd", "4f", 0.25, 0.25, 0.5], ["Pd", "4k", 0, 0, 0.2474], ["S", "4g", 0.2477, 0, 0], ["S", "4h", 0.24, 0, 0.5], ["S", "8n", 0, 0.2298, 0.2664]], "relaxed_in": "r²SCAN", "starting_structure": "a guess, made by putting other elements into another crystal's structure, and relaxing or resizing it with learned potentials"}, "values": {"filled_shells": {"Cu 3d": {"electrons_per_atom": 9.6, "centre_eV": -2.49, "lower_mark_eV": -4.2, "upper_mark_eV": -1.1}, "Pd 4d": {"electrons_per_atom": 8.6, "centre_eV": -4.1, "lower_mark_eV": -6.1, "upper_mark_eV": -2.1}, "S 3p": {"electrons_per_atom": 4.5, "centre_eV": -3.87, "lower_mark_eV": -6.3, "upper_mark_eV": -1.0}}, "states_at_the_fermi_level_per_eV_per_atom": 0.18, "mean_states_per_eV_per_atom_in_ranges_from_the_fermi_level": {"−1.5 to 0 eV": 0.58, "−0.3 to 0 eV": 0.29, "0 to 0.3 eV": 0.2, "0 to 1.5 eV": 0.58}, "shares_at_the_fermi_level_percent": {"S 3p": 55, "Pd 4d": 25, "Cu 3d": 12, "the rest": 8}, "states_at_the_fermi_level_per_eV_per_atom_of_its_element": {"Cu 3d": 0.15, "Pd 4d": 0.15, "S 3p": 0.17}}, "ground_state": {"method": "r²SCAN", "program": "our DFT code", "energy_above_hull_meV_per_atom": 34, "magnetic_order": "none"}, "notes_on_the_results": {"notes": ["Within 1.5 eV of the Fermi level the density of states, per eV and atom and averaged over about 0.1 eV, is highest (1.11) at −1.45 eV. Within 1.5 eV of the Fermi level it is lowest (0.11) at +0.05 eV."]}, "run_times": {"this_property": ["Our DFT code, r²SCAN single point with density of states (14 atoms, 180 k-points, 1,440-point k-mesh for the density of states): 60 s on 16 vCPUs (Intel Xeon)."]}}